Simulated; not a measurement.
{"series": "The size of Mn on a site of B in crystals with a gap, at the charge +1", "what_changes": "the host", "about": "These values are gathered from the members' own records, and the series may have further members that aren't given here. A pair of members is compared in the methods that have both. The methods disagree on it if two put it in opposite orders, each by more than any stated margin, and it's otherwise too close to tell if one is within that margin. Signs are counted likewise. A percentage is null where the mean size is within the margin. Agreement between methods doesn't show that they're right.", "quantities": [{"quantity": "the relaxation volume with the Fermi level tied to the conduction band's edge, in Å³", "methods_and_checks": ["Plane-wave PAW DFT, from supercells' stresses, with each method on its own lattice. Against measurements, and as a share of their mean size, HSE06 missed the volumes of 12 dopants in Si, Ge, GaAs and diamond by 20% on average, the pressure shifts of 16 levels in Si, Ge, GaAs and InP by 19%, and the traceless dipoles of 6 defects in Si and diamond by 26%, with every clear sign right. Most of those levels' shifts are largely the band's own. No other host was checked, and so no oxide or nitride."], "members": [{"member": "zinc-blende BAs", "HSE06": 15.5, "DD-r²SCAN": 15.2, "r²SCAN": 14.4}, {"member": "zinc-blende BN", "HSE06": 8.8, "DD-r²SCAN": 8.9, "r²SCAN": 9.0}], "agreement": {"margin": 0.7, "all methods": {"on_each_member's_sign": {"agree": 2, "disagree": 0}, "on_each_pair's_order": {"agree": 1, "disagree": 0}}, "DD-r²SCAN against HSE06": {"on_each_member's_sign": {"agree": 2, "disagree": 0}, "on_each_pair's_order": {"agree": 1, "disagree": 0}, "mean_difference": -0.1, "mean_absolute_difference_as_percent_of_the_mean_size": 1.6, "mean_absolute_difference_in_changes_between_members_as_percent_of_their_mean_size": 6.0}, "r²SCAN against HSE06": {"on_each_member's_sign": {"agree": 2, "disagree": 0}, "on_each_pair's_order": {"agree": 1, "disagree": 0}, "mean_difference": -0.45, "mean_absolute_difference_as_percent_of_the_mean_size": 5.3, "mean_absolute_difference_in_changes_between_members_as_percent_of_their_mean_size": 19.4}}}]}